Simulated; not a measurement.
{"material": "amorphous Si₆₀Ta₃₄Al₆ oxynitride with 10% N", "family": "silicate, aluminate and oxynitride glasses", "design": {"Al": 6, "Mg": 0, "Sr": 0, "La": 0, "Y": 0, "Sc": 0, "Ta": 34, "Ti": 0, "nitrogen": 10}, "nominal_atomic_percent": {"Si": 19.75, "Ta": 11.19, "Al": 1.98, "O": 60.38, "N": 6.71}, "method": "One small cell of this glass, which a learned potential quenched from the melt. r²SCAN in the DFT code relaxed the atoms without spin, in a cell whose volume the potential had set, and HSE06 was run on the result. A gap lies between a cell's highest filled and lowest empty levels at Γ, so tail and defect states count. The formation energy is from the elements' crystals and O₂ and N₂ molecules, with no correction. The quench is many orders of magnitude faster than any real melt's, and the glass has no hydrogen or pores, so a deposited film may be denser or lighter. This composition may crystallise, unmix or lose nitrogen when it is really melted.", "check_against_measurements": "None of these values has been checked against measurements.", "atoms_in_the_cell": {"Al": 1, "N": 6, "O": 47, "Si": 16, "Ta": 9}, "shows_crystalline_order": false, "formation_energy_ev_per_atom": -2.623, "r2scan_gap_ev": 2.816, "hse06_gap_ev": 3.769, "relaxation": {"converged": true, "steps": 9, "energy_change_ev": -0.308, "largest_force_left_ev_per_angstrom": 0.038}, "structure_from_the_learned_potential": {"cubic_cell_side_angstrom": 10.697, "positions_angstrom": {"Al": [[0.209, 7.833, 5.247]], "N": [[8.054, 5.941, 6.046], [8.596, 8.673, 7.716], [9.797, 3.082, 7.819], [8.299, 0.77, 8.807], [0.632, 7.792, 7.117], [1.311, 5.055, 3.006]], "O": [[7.166, 3.236, 8.798], [6.048, 9.189, 8.942], [9.297, 7.833, 4.658], [5.07, 1.824, 8.209], [3.285, 3.663, 4.47], [5.295, 5.342, 5.525], [3.61, 0.799, 6.267], [2.625, 3.127, 1.924], [0.135, 5.439, 0.335], [9.867, 10.385, 6.255], [1.497, 3.406, 9.813], [4.385, 7.229, 9.593], [2.702, 7.503, 2.316], [1.696, 2.484, 7.033], [6.822, 3.963, 3.282], [6.222, 0.12, 6.525], [2.797, 5.737, 0.419], [1.462, 10.59, 7.596], [4.366, 4.608, 9.319], [0.134, 7.854, 1.559], [7.268, 9.56, 2.949], [9.459, 0.372, 3.823], [2.138, 6.306, 8.747], [6.761, 6.628, 8.706], [9.303, 3.113, 10.24], [9.544, 5.884, 8.843], [4.279, 7.48, 4.467], [6.301, 3.119, 0.67], [7.515, 1.473, 2.398], [0.779, 6.168, 5.3], [4.085, 1.945, 10.48], [5.085, 7.635, 7.001], [5.612, 2.529, 5.771], [7.282, 6.877, 3.46], [2.992, 6.213, 6.412], [0.751, 9.24, 4.426], [4.088, 5.351, 2.826], [5.045, 2.382, 2.961], [1.169, 0.934, 5.1], [0.162, 3.631, 5.185], [0.807, 4.844, 7.473], [7.868, 7.904, 1.032], [5.363, 7.737, 2.088], [9.185, 10.413, 1.39], [9.451, 5.385, 3.746], [1.411, 0.695, 0.563], [10.346, 9.114, 9.699]], "Si": [[4.131, 7.045, 2.905], [0.372, 3.389, 6.782], [10.647, 10.585, 4.819], [6.472, 2.709, 2.241], [6.933, 8.037, 2.407], [8.617, 2.429, 8.858], [5.091, 1.296, 6.69], [4.421, 6.671, 5.864], [2.013, 0.988, 6.503], [2.811, 4.248, 3.06], [1.563, 6.31, 7.174], [0.21, 4.993, 4.307], [8.304, 0.124, 2.723], [3.412, 5.933, 9.644], [5.528, 7.685, 8.575], [8.455, 6.467, 4.506]], "Ta": [[8.345, 6.727, 7.687], [5.451, 3.08, 9.623], [10.53, 4.324, 9.474], [1.357, 6.325, 1.515], [2.318, 2.181, 0.332], [9.533, 8.772, 0.639], [5.247, 3.76, 4.437], [10.596, 9.405, 7.783], [7.359, 10.149, 7.923]]}}, "structure_relaxed_by_dft": {"cubic_cell_side_angstrom": 10.697, "positions_angstrom": {"Al": [[0.252, 7.906, 5.188]], "N": [[8.165, 6.021, 6.054], [8.558, 8.674, 7.697], [9.797, 3.078, 7.832], [8.276, 0.758, 8.778], [0.672, 7.834, 7.092], [1.363, 5.056, 3.031]], "O": [[7.144, 3.229, 8.799], [6.021, 9.176, 8.994], [9.359, 7.896, 4.55], [5.021, 1.866, 8.175], [3.323, 3.617, 4.491], [5.295, 5.334, 5.552], [3.555, 0.804, 6.271], [2.586, 3.086, 1.956], [0.143, 5.411, 0.385], [9.907, 10.231, 6.188], [1.453, 3.361, 9.821], [4.336, 7.241, 9.608], [2.743, 7.468, 2.317], [1.683, 2.534, 7.032], [6.859, 3.904, 3.311], [6.143, 0.072, 6.558], [2.789, 5.706, 0.448], [1.373, 10.653, 7.6], [4.346, 4.616, 9.34], [0.155, 7.85, 1.663], [7.28, 9.561, 2.938], [9.45, 0.377, 3.816], [2.106, 6.304, 8.774], [6.674, 6.592, 8.682], [9.27, 3.119, 10.225], [9.528, 5.893, 8.889], [4.295, 7.464, 4.465], [6.291, 3.156, 0.665], [7.492, 1.457, 2.352], [0.78, 6.218, 5.283], [4.136, 1.914, 10.485], [5.05, 7.671, 7.005], [5.634, 2.459, 5.729], [7.283, 6.883, 3.481], [2.994, 6.208, 6.426], [0.845, 9.284, 4.347], [4.145, 5.312, 2.865], [5.022, 2.43, 2.93], [1.094, 0.991, 5.125], [0.137, 3.676, 5.186], [0.762, 4.875, 7.462], [7.931, 7.921, 1.048], [5.392, 7.718, 2.074], [9.212, 10.391, 1.384], [9.485, 5.441, 3.701], [1.49, 0.684, 0.507], [10.346, 9.032, 9.705]], "Si": [[4.166, 7.019, 2.907], [0.344, 3.421, 6.777], [10.673, 10.567, 4.767], [6.455, 2.712, 2.229], [6.954, 8.036, 2.411], [8.592, 2.429, 8.831], [5.05, 1.276, 6.681], [4.432, 6.671, 5.873], [1.965, 1.037, 6.502], [2.856, 4.205, 3.072], [1.563, 6.317, 7.183], [0.216, 5.027, 4.309], [8.305, 0.125, 2.707], [3.391, 5.93, 9.666], [5.485, 7.688, 8.583], [8.511, 6.532, 4.493]], "Ta": [[8.31, 6.731, 7.733], [5.425, 3.074, 9.628], [10.511, 4.32, 9.485], [1.352, 6.311, 1.544], [2.355, 2.181, 0.321], [9.595, 8.749, 0.673], [5.283, 3.747, 4.451], [10.601, 9.398, 7.781], [7.307, 10.127, 7.935]]}}, "run_times": ["a learned potential's quench at 7 K/ps in LAMMPS, 4 melts to a run, 4 runs (401 atoms): 3,564 to 4,106 s each on 4 vCPUs (AMD EPYC).", "a learned potential's quench of 6 small cells in LAMMPS (79 atoms): 267 s on 4 vCPUs (AMD EPYC).", "r²SCAN relaxation, 6 runs (79 to 82 atoms): 32 to 123 s each on 16 vCPUs (AMD EPYC, Intel Xeon).", "r²SCAN single point, 6 runs (79 to 82 atoms): 12 to 17 s each on 16 vCPUs (Intel Xeon).", "HSE06 single point, 6 runs (79 to 82 atoms): 28 to 49 s each on 16 vCPUs (Intel Xeon)."]}